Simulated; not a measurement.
{"material": "P-4m2 HgCdTe₂(001) [zincblende (100)] on Fm-3m SrSe(100)", "family": "junctions of semiconductors and insulators", "design": {"substrate": "SrSe", "film": "HgCdTe2", "fit": 1}, "method": "One abrupt interface between two stoichiometric slabs in vacuum, at 0 K, with the film strained to the substrate. Indices are on the axes of each space group's standard setting. Each crystal was relaxed beforehand in r²SCAN+rVV10 in VASP. The learned potential PET-MAD ranked its faces and endings, and with D3 chose the arrangement, and but for magnetic metals and some other magnets set the film's thinning and inner displacements and each slab's far face, which DFT holds as they are. r²SCAN+rVV10 in our DFT code (PAW, 480 eV, dipole correction) relaxed up to 6 Å on each side of the interface, and the same atoms of each slab alone, for up to three pairs of endings. The values are those of the pair with the highest work of separation less the cost of its two cuts, which is the potential's less what the bare slabs gain in DFT. Band edges are those of the unstrained bulk crystals in HSE06, plus any spin–orbit shift from r²SCAN in VASP, lined up by the atoms' potentials in each slab's middle, and followed to the interface along any field there.", "check_against_measurements": {"summary": "The valence offsets were compared with published measurements on 103 pairs, whatever face was measured, and the conduction offsets on 40, many of them derived from measured gaps. They were 0.91 and 0.93 eV off (root mean square). Half of the valence offsets were within 0.38 eV, but 19 missed by over 1 eV, and the worst by 3.9 eV. Sorted afterwards, those with a face that is said to be made neutral by a partly filled plane, or with a warning of a field, did no better than predicting no change, and those with a gap of over 6 eV were about 1.2 eV off. The work and the dipole are unchecked. About a fifth of the library was added after this comparison: most of its magnets, ordered alloys and semimetals, every crystal of over 24 atoms, and those with Pr, Nd or a noble gas.", "properties": {"valence offset": {"bar": "missed, with a mean error in a change of 0.92 eV, against a bar of 0.35 and 1.76 for predicting no change", "least_change_taken_as_resolved": "0.95 eV"}, "conduction offset": {"bar": "missed, with a mean error in a change of 0.70 eV, against a bar of 0.35 and 1.42 for predicting no change", "least_change_taken_as_resolved": "0.95 eV"}}}, "warnings": ["Spin–orbit coupling may close or invert HgCdTe₂'s gap, which these edges don't allow for, so they may be out by a few tenths of an eV.", "Under this face, HgCdTe₂'s ordered cell has planes with unlike shares of Hg and Cd, where a random alloy's are alike. So its bare levels and the values belong to this ordering and ending, and needn't be the alloy's.", "HgCdTe₂ is a small ordered cell, which stands for a crystal whose mixed atoms are usually disordered. Its gap and band edges may differ from a random one's by a few tenths of an eV.", "Nothing tests how far the two crystals would react in time, or whether this interface could be grown. Other faces, endings or oxygen contents can give very different values."], "caution": "Some of these results are doubtful; see the notes after them.", "substrate": {"formula": "SrSe", "space_group": "Fm-3m", "lattice_lengths_A": [6.251, 6.251, 6.251], "face": "(100)", "cells_in_the_ending": 1, "outer_planes_before_relaxing": "SrSe, SrSe at 3.1 Å", "on_the_relaxed_bare_face": "each element's outermost atom lies at a depth of 0.0 Å for Se and 0.1 Å for Sr", "hse06_gap_eV": 2.94, "r2scan_rvv10_gap_without_spin_orbit_coupling_eV": 2.6, "spin_orbit_coupling_included": true, "bare_ionisation_energy_eV": 4.91, "bare_electron_affinity_eV": 1.97}, "film": {"formula": "HgCdTe2", "space_group": "P-4m2", "lattice_lengths_A": [4.609, 4.609, 6.555], "face": "(001)", "cells_in_the_ending": 2, "outer_planes_before_relaxing": "Hg, Te₂ at 1.6 Å", "on_the_relaxed_bare_face": "each element's outermost atom lies at a depth of 0.0 Å for Hg, 0.1 Å for Te and 1.9 Å for Cd", "note": "The lattice lengths are the unstrained crystal's, and the bare levels the strained film's.", "hse06_gap_eV": 0.43, "r2scan_rvv10_gap_without_spin_orbit_coupling_eV": 0.29, "spin_orbit_coupling_included": true, "bare_ionisation_energy_eV": 4.99, "bare_electron_affinity_eV": 4.55}, "fit": "2 cells of HgCdTe₂(001) on 2 of SrSe(100), with [110] along [001], in 39.1 Å² and 56 atoms; the film is strained by −4.1% and −4.1% in the plane and +5.7% along its normal", "values": {"valence_offset_eV": 0.7, "conduction_offset_eV": -1.81, "work_of_separation_J_per_m2": 0.5, "shortest_distance_across_A": 3.02, "interface_dipole_eV": 0.78, "alignment": "straddling (type I), with the lower conduction edge in HgCdTe₂ and the higher valence edge in HgCdTe₂"}, "standard_errors": {}, "definitions": {"valence_offset_eV": "The film's valence edge less the substrate's.", "conduction_offset_eV": "The film's conduction edge less the substrate's.", "work_of_separation_J_per_m2": "The energy to part the interface into two relaxed slabs, with the film still strained.", "shortest_distance_across_A": "The shortest distance between an atom of the substrate and one of the film.", "interface_dipole_eV": "How far joining raises the film's levels against the substrate's, from where a common vacuum level puts them."}, "search": ["the learned potential PET-MAD, with D3's dispersion, relaxed 32 placings, and has a work of separation of 0.50 J/m² for this one", "SrSe ends, before relaxing and in one cell of its face, in SrSe, SrSe at 3.1 Å", "HgCdTe₂(001) is made neutral by a partly filled outer plane, and ends, before relaxing and in 2 cells of its face, in Hg, Te₂ at 1.6 Å", "HgCdTe₂'s indices are on its ordered cell's axes, and its (001) is the (100) face of its parent zincblende"], "other_endings": [], "bonding": "shortest distance across 3.02 Å (Hg–Se, the film's atom first); contacts within 1.17 times their covalent radii and 0.7 Å of both atoms' shortest: Te–Sr 5.1 per nm² at 3.42 Å, Hg–Sr 5.1 per nm² at 3.61 Å", "structure": {"cell_A": [[4.42, 4.42, 0.0], [-4.42, 4.42, 0.0], [0.0, 0.0, 57.6]], "symbols": "Sr Se Sr Se Sr Se Sr Se Sr Se Sr Se Sr Se Sr Se Sr Se Sr Se Sr Se Sr Se Hg Te Te Cd Cd Te Te Hg Hg Te Te Cd Cd Te Te Hg Hg Te Te Cd Cd Te Te Hg Hg Te Te Cd Cd Te Te Hg", "substrate_atoms": 24, "positions_from_the_learned_potential_A": [[2.21, 2.21, 7.17], [0.0, 0.0, 7.09], [-4.42, 4.43, 10.21], [2.21, 2.21, 10.24], [2.21, 2.21, 13.35], [0.0, 0.0, 13.35], [0.0, 0.0, 16.47], [2.21, 2.21, 16.47], [2.19, 2.21, 19.63], [-0.0, 8.82, 19.57], [0.0, 8.78, 22.69], [2.15, 2.21, 22.77], [-2.21, 2.21, 7.17], [0.0, 4.42, 7.09], [0.0, 4.43, 10.21], [-2.21, 2.21, 10.24], [2.21, 6.63, 13.35], [-0.0, 4.42, 13.35], [-0.0, 4.42, 16.47], [2.21, 6.63, 16.47], [-2.19, 2.21, 19.62], [-0.0, 4.44, 19.57], [-0.0, 4.47, 22.69], [-2.14, 2.2, 22.68], [0.35, 6.62, 50.51], [2.15, 2.21, 50.36], [-1.44, 2.21, 50.37], [2.57, 4.42, 48.59], [-1.85, 4.42, 48.59], [-4.06, 4.4, 46.86], [0.36, 4.43, 46.86], [0.36, 6.62, 45.12], [0.36, 2.2, 45.12], [-1.85, 6.62, 43.38], [-1.85, 2.2, 43.38], [2.57, 4.41, 41.66], [-1.85, 4.41, 41.66], [-4.06, 4.41, 39.94], [0.36, 4.41, 39.94], [0.36, 6.62, 38.2], [0.36, 2.2, 38.2], [-1.85, 6.62, 36.46], [-1.85, 2.2, 36.46], [2.57, 4.41, 34.73], [-1.85, 4.41, 34.73], [-4.06, 4.41, 33.01], [0.36, 4.41, 33.01], [0.36, 6.62, 31.27], [0.36, 2.2, 31.27], [-1.87, 6.61, 29.51], [-1.84, 2.19, 29.52], [2.62, 4.41, 27.81], [-1.8, 4.39, 27.81], [0.38, 8.42, 26.05], [0.39, 4.82, 26.05], [0.54, 2.2, 25.57]], "relaxed_positions_A": [[2.21, 2.21, 7.17], [0.0, 0.0, 7.09], [-4.42, 4.43, 10.21], [2.21, 2.21, 10.24], [2.21, 2.21, 13.35], [0.0, 0.0, 13.35], [0.0, 0.0, 16.47], [2.21, 2.21, 16.47], [2.18, 2.21, 19.6], [-0.01, 8.81, 19.59], [-0.01, 8.78, 22.68], [2.14, 2.2, 22.79], [-2.21, 2.21, 7.17], [0.0, 4.42, 7.09], [0.0, 4.43, 10.21], [-2.21, 2.21, 10.24], [2.21, 6.63, 13.35], [0.0, 4.42, 13.35], [0.0, 4.42, 16.47], [2.21, 6.63, 16.47], [-2.2, 2.21, 19.61], [-0.01, 4.44, 19.59], [-0.01, 4.47, 22.68], [-2.14, 2.2, 22.69], [0.35, 6.62, 50.48], [2.15, 2.21, 50.33], [-1.44, 2.2, 50.34], [2.57, 4.42, 48.56], [-1.85, 4.42, 48.56], [-4.06, 4.4, 46.83], [0.36, 4.42, 46.83], [0.36, 6.62, 45.09], [0.36, 2.2, 45.09], [-1.86, 6.62, 43.35], [-1.86, 2.2, 43.35], [2.57, 4.41, 41.63], [-1.86, 4.41, 41.63], [-4.07, 4.41, 39.9], [0.36, 4.41, 39.9], [0.36, 6.62, 38.16], [0.36, 2.2, 38.16], [-1.86, 6.62, 36.43], [-1.86, 2.2, 36.43], [2.57, 4.41, 34.7], [-1.86, 4.41, 34.7], [-4.07, 4.41, 32.98], [0.36, 4.41, 32.98], [0.36, 6.62, 31.24], [0.36, 2.2, 31.24], [-1.87, 6.62, 29.5], [-1.84, 2.2, 29.52], [2.63, 4.43, 27.79], [-1.79, 4.39, 27.79], [0.39, 8.44, 26.06], [0.4, 4.8, 26.06], [0.64, 2.2, 25.41]], "largest_force_eV_per_A": 0.035}, "notes_on_the_results": {"known_limit": "Our DFT code often warns that a k-mesh, which is shifted off Γ, lacks the crystal's symmetry. For 107 bulk crystals with that warning, the HSE06 gaps were within 0.1 eV of VASP's. Its effect on the slabs is untested. ", "warnings": ["HgCdTe₂'s bare levels, and so the dipole, are those of its partly filled plane, and may be far from a real surface's. So may the line-up, where the crystals hardly bond.", "Alone, the slab of HgCdTe₂ has rearranged, moving an atom of Hg by 1.6 Å, much as in the joined cell. Its bare levels are that slab's, and the work is measured against it."]}, "run_times": ["structure search with the learned potential PET-MAD and D3 (56 atoms): 101 s on 16 vCPUs (Intel Xeon).", "r²SCAN+rVV10 potentials and edges of a bulk crystal in our DFT code, 2 runs (2 to 4 atoms): 4 to 7 s each on 16 vCPUs (AMD EPYC, Intel Xeon).", "HSE06 band edges of a bulk crystal in our DFT code, 2 runs (2 to 4 atoms): 6 to 8 s each on 16 vCPUs (AMD EPYC).", "r²SCAN+rVV10 relaxation of a slab in our DFT code, 3 runs (24 to 56 atoms): 36 to 371 s each on 16 vCPUs (Intel Xeon).", "r²SCAN+rVV10 single point of a slab in our DFT code, 3 runs (24 to 56 atoms): 23 to 270 s each on 16 vCPUs (Intel Xeon)."]}